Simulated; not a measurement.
{"formula": "Ba3Rh2MoO9", "space_group": "P6_3/mmc", "property": "phonon spectrum", "method": {"name": "harmonic phonons by finite displacements in r²SCAN", "program": "The DFT code for the forces and phonopy 4.13 for the interpolation, with our own scripts for the force constants and sums", "known_error": "In our tests of r²SCAN on insulators without moments, the highest optical frequency at Γ, without any longitudinal shift, was typically 1.3% from the measured one (91 crystals) and the entropy at 298 K 1.2% (62), with nine in ten within about 6 and 4%, but one soft polar mode was 30% too low."}, "notes": ["The force constants are from frozen waves at 4 distinct wavevectors, on a superlattice that is at least 11 Å across.", "The LO–TO splitting is from Born charges and ε∞ found by perturbation theory with r²SCAN.", "The sums over the modes are given whether or not the crystal survives to each temperature, and leave out anharmonicity and thermal expansion.", "An instability between the calculated wavevectors could be missed, as could a weak one to a uniform strain.", "The Debye temperature is that of a Debye spectrum with the same mean frequency, and can lie far from the usual one, which rests on the sound waves.", "The dispersion's lines are in the reciprocal axes of the conventional cell, and run from Γ up to the wave that doubles the primitive cell. A point with * is interpolated, which is least sure for the lowest branches, and can make a real mode imaginary. At ζ = 0 the longitudinal modes have their shift for that direction.", "The remaining notes are on the crystal's structure and ground state.", "In our tests on compounds of Rh, Ir, Pd, Pt or Au with oxygen or a halogen, the gap in r²SCAN was typically 30 to 50% narrower than HSE06's, which may itself be too wide."], "values": {"has_imaginary_modes": false, "highest_frequency_cm-1": 777, "optical_frequencies_at_gamma_cm-1": [60, 60, 67, 67, 79, 79, 81, 85, 88, 97, 105, 105, 106, 112, 112, 114, 122, 122, 127, 127, 128, 128, 131, 137, 137, 163, 166, 166, 168, 177, 211, 211, 220, 237, 248, 248, 258, 258, 286, 286, 288, 288, 289, 294, 326, 328, 346, 357, 357, 372, 372, 373, 373, 381, 394, 394, 402, 410, 410, 412, 412, 418, 420, 452, 452, 456, 456, 482, 498, 498, 516, 516, 537, 596, 599, 616, 616, 635, 635, 649, 659, 659, 668, 668, 728, 774, 777], "frequencies_at_zone_boundary_cm-1": {"A": [33, 33, 33, 33, 63, 63, 76, 76, 76, 76, 92, 92, 96, 96, 108, 108, 108, 108, 121, 121, 121, 121, 136, 136, 136, 136, 138, 138, 149, 149, 187, 187, 187, 187, 214, 214, 253, 253, 255, 255, 255, 255, 287, 287, 287, 287, 317, 317, 338, 338, 362, 362, 362, 362, 387, 387, 387, 387, 406, 406, 412, 412, 412, 412, 419, 419, 453, 453, 453, 453, 507, 507, 507, 507, 536, 536, 598, 598, 625, 625, 625, 625, 664, 664, 664, 664, 726, 726, 776, 776], "M": [68, 69, 70, 75, 80, 84, 84, 91, 91, 93, 93, 94, 96, 98, 106, 117, 118, 120, 126, 132, 135, 136, 137, 138, 141, 163, 171, 184, 192, 197, 200, 203, 206, 207, 211, 214, 218, 223, 226, 242, 254, 270, 281, 283, 287, 308, 325, 328, 333, 338, 365, 365, 367, 373, 376, 381, 384, 389, 394, 400, 418, 419, 419, 425, 429, 440, 453, 456, 456, 472, 486, 490, 500, 514, 536, 548, 561, 577, 616, 616, 634, 639, 651, 659, 669, 674, 709, 710, 766, 770], "L": [69, 69, 72, 72, 82, 82, 88, 88, 92, 92, 93, 93, 97, 97, 111, 111, 118, 118, 125, 125, 135, 135, 140, 140, 158, 158, 180, 180, 185, 185, 199, 199, 211, 211, 214, 214, 218, 218, 232, 232, 262, 262, 289, 289, 295, 295, 323, 323, 339, 339, 360, 360, 377, 377, 379, 379, 383, 383, 397, 397, 418, 418, 426, 426, 432, 432, 454, 454, 465, 465, 487, 487, 507, 507, 541, 541, 568, 568, 624, 624, 629, 629, 663, 663, 665, 665, 709, 709, 768, 768]}, "dispersion_cm-1": {"(ζ, 0, 0)": {"ζ = 0": [0, 0, 0, 60, 60, 67, 67, 79, 79, 81, 85, 88, 97, 105, 105, 106, 112, 112, 114, 122, 122, 127, 128, 128, 131, 137, 137, 157, 163, 166, 166, 168, 177, 211, 218, 220, 237, 248, 248, 258, 258, 286, 286, 288, 288, 289, 294, 326, 328, 346, 357, 362, 372, 372, 373, 373, 381, 394, 402, 410, 410, 413, 413, 417, 418, 420, 452, 452, 456, 456, 482, 498, 516, 516, 537, 549, 596, 599, 616, 616, 635, 649, 659, 659, 668, 668, 707, 728, 774, 777], "ζ = 1/4*": [46, 49, 69, 70, 74, 75, 79, 83, 89, 90, 92, 94, 99, 103, 106, 107, 110, 115, 124, 124, 127, 132, 133, 138, 141, 151, 159, 160, 164, 164, 168, 190, 195, 213, 214, 217, 232, 244, 246, 251, 257, 270, 276, 288, 294, 298, 312, 325, 335, 340, 363, 365, 373, 374, 375, 377, 382, 391, 404, 406, 407, 408, 415, 420, 424, 433, 453, 455, 455, 462, 485, 501, 505, 512, 524, 547, 584, 586, 616, 627, 635, 647, 651, 659, 668, 670, 710, 718, 770, 774], "ζ = 1/2": [68, 69, 70, 75, 80, 84, 84, 91, 91, 93, 93, 94, 96, 98, 106, 117, 118, 120, 126, 132, 135, 136, 137, 138, 141, 163, 171, 184, 192, 197, 200, 203, 206, 207, 211, 214, 218, 223, 226, 242, 254, 270, 281, 283, 287, 308, 325, 328, 333, 338, 365, 365, 367, 373, 376, 381, 384, 389, 394, 400, 418, 419, 419, 425, 429, 440, 453, 456, 456, 472, 486, 490, 500, 514, 536, 548, 561, 577, 616, 616, 634, 639, 651, 659, 669, 674, 709, 710, 766, 770]}, "(ζ, ζ, 0)": {"ζ = 0": [0, 0, 0, 60, 60, 67, 67, 79, 79, 81, 85, 88, 97, 105, 105, 106, 112, 112, 114, 122, 122, 127, 128, 128, 131, 137, 137, 157, 163, 166, 166, 168, 177, 211, 218, 220, 237, 248, 248, 258, 258, 286, 286, 288, 288, 289, 294, 326, 328, 346, 357, 362, 372, 372, 373, 373, 381, 394, 402, 410, 410, 413, 413, 417, 418, 420, 452, 452, 456, 456, 482, 498, 516, 516, 537, 549, 596, 599, 616, 616, 635, 649, 659, 659, 668, 668, 707, 728, 774, 777], "ζ = 1/3*": [69, 69, 71, 71, 80, 80, 86, 87, 88, 93, 94, 94, 108, 108, 118, 118, 118, 118, 118, 126, 129, 155, 155, 165, 172, 172, 180, 180, 181, 184, 187, 187, 192, 197, 197, 211, 229, 229, 231, 257, 257, 260, 290, 290, 298, 298, 313, 334, 339, 339, 354, 364, 375, 375, 381, 385, 387, 387, 400, 400, 417, 419, 426, 426, 431, 431, 448, 460, 466, 466, 484, 484, 511, 517, 545, 545, 555, 555, 614, 627, 627, 635, 653, 653, 672, 672, 711, 711, 765, 769], "ζ = 1/2": [68, 69, 70, 75, 80, 84, 84, 91, 91, 93, 93, 94, 96, 98, 106, 117, 118, 120, 126, 132, 135, 136, 137, 138, 141, 163, 171, 184, 192, 197, 200, 203, 206, 207, 211, 214, 218, 223, 226, 242, 254, 270, 281, 283, 287, 308, 325, 328, 333, 338, 365, 365, 367, 373, 376, 381, 384, 389, 394, 400, 418, 419, 419, 425, 429, 440, 453, 456, 456, 472, 486, 490, 500, 514, 536, 548, 561, 577, 616, 616, 634, 639, 651, 659, 669, 674, 709, 710, 766, 770]}, "(0, 0, ζ)": {"ζ = 0": [0, 0, 0, 60, 60, 67, 67, 79, 79, 84, 85, 88, 97, 105, 105, 112, 112, 114, 122, 122, 127, 127, 128, 128, 131, 135, 137, 137, 163, 166, 166, 168, 177, 211, 211, 220, 237, 248, 248, 258, 258, 286, 286, 288, 288, 289, 294, 326, 328, 346, 357, 357, 372, 372, 373, 373, 394, 394, 402, 410, 410, 410, 413, 413, 418, 420, 452, 452, 456, 456, 498, 498, 516, 516, 535, 537, 596, 599, 616, 616, 635, 635, 659, 659, 668, 668, 723, 728, 774, 777], "ζ = 1/4*": [16, 16, 34, 50, 50, 72, 72, 78, 78, 79, 86, 91, 97, 106, 106, 108, 111, 111, 121, 121, 124, 124, 131, 131, 135, 136, 139, 139, 146, 166, 172, 172, 191, 203, 203, 231, 232, 251, 251, 258, 258, 273, 286, 286, 287, 287, 307, 324, 331, 344, 359, 359, 367, 367, 380, 380, 392, 392, 403, 409, 411, 411, 412, 412, 418, 420, 452, 452, 455, 455, 501, 501, 513, 513, 535, 537, 597, 599, 619, 619, 632, 632, 661, 661, 667, 667, 724, 728, 775, 777], "ζ = 1/2": [33, 33, 33, 33, 63, 63, 76, 76, 76, 76, 92, 92, 96, 96, 108, 108, 108, 108, 121, 121, 121, 121, 136, 136, 136, 136, 138, 138, 149, 149, 187, 187, 187, 187, 214, 214, 253, 253, 255, 255, 255, 255, 287, 287, 287, 287, 317, 317, 338, 338, 362, 362, 362, 362, 387, 387, 387, 387, 406, 406, 412, 412, 412, 412, 419, 419, 453, 453, 453, 453, 507, 507, 507, 507, 536, 536, 598, 598, 625, 625, 625, 625, 664, 664, 664, 664, 726, 726, 776, 776]}}, "density_of_states": {"bin_width_cm-1": 40, "percent_of_modes": [0, 6, 14, 9, 7, 6, 5, 5, 4, 10, 8, 4, 4, 2, 2, 4, 5, 2, 0, 2]}, "mean_frequency_cm-1": 323, "mean_frequency_by_element_cm-1": {"Ba": 99, "Rh": 251, "Mo": 276, "O": 419}, "debye_temperature_of_the_mean_frequency_K": 619, "widest_gap_cm-1": 37, "branch_groups": [{"branches": 50, "range_cm-1": [0, 346], "kinetic_energy_percent": {"O": 37, "Ba": 36, "Rh": 20}}, {"branches": 16, "range_cm-1": [354, 440], "kinetic_energy_percent": {"O": 84, "Mo": 11}}, {"branches": 4, "range_cm-1": [448, 472], "kinetic_energy_percent": {"O": 90}}, {"branches": 8, "range_cm-1": [482, 599], "kinetic_energy_percent": {"O": 87, "Rh": 13}}, {"branches": 8, "range_cm-1": [614, 674], "kinetic_energy_percent": {"O": 96}}, {"branches": 2, "range_cm-1": [707, 728], "kinetic_energy_percent": {"O": 94}}, {"branches": 2, "range_cm-1": [765, 777], "kinetic_energy_percent": {"O": 99}}], "zero_point_energy_meV_per_atom": 60.1, "vibrational_free_energy_meV_per_atom": {"50 K": 60, "100 K": 58, "200 K": 46, "298 K": 27, "600 K": -70, "1000 K": -254}, "vibrational_entropy_J_per_K_mol_atoms": {"50 K": 2.0, "100 K": 6.5, "200 K": 15.3, "298 K": 22.6, "600 K": 37.9, "1000 K": 50.1}, "isochoric_heat_capacity_J_per_K_mol_atoms": {"50 K": 4.2, "100 K": 9.3, "200 K": 16.2, "298 K": 19.8, "600 K": 23.4, "1000 K": 24.3}, "isochoric_specific_heat_at_298_K_J_per_g_K": 0.346, "mean_on_site_force_constant_N_per_m": {"Ba": 91, "Rh": 483, "Mo": 557, "O": 195}, "rms_displacement_along_one_axis_at_298_K_Å": {"Ba": 0.084, "Rh": 0.055, "Mo": 0.056, "O": 0.085}, "rms_displacement_along_one_axis_at_0_K_Å": {"Ba": 0.037, "Rh": 0.03, "Mo": 0.03, "O": 0.057}, "rms_displacement_by_axis_at_298_K_Å": {"Ba": {"c": 0.092, "perpendicular to c": 0.08}, "Rh": {"c": 0.054, "perpendicular to c": 0.056}, "Mo": {"c": 0.055, "perpendicular to c": 0.057}, "O": {"c": 0.087, "perpendicular to c": 0.084}}}, "structure": {"cell": {"a": 5.721, "c": 14.302}, "sites": [["Ba", "2b", 0, 0, 0.25], ["Ba", "4f", "1/3", "2/3", 0.0971], ["Rh", "4f", "1/3", "2/3", 0.6561], ["Mo", "2a", 0, 0, 0], ["O", "6h", 0.515, 0.03, 0.25], ["O", "12k", 0.1592, 0.3184, 0.5768]], "relaxed_in": "r²SCAN", "starting_structure": "a guess, made by putting other elements into another crystal's structure, and relaxing or resizing it with learned potentials"}, "ground_state": {"method": "r²SCAN", "program": "dft", "energy_above_hull_meV_per_atom": 0, "magnetic_order": "none"}, "notes_on_the_results": {"notes": ["The optical frequencies at Γ are without the shift of the longitudinal modes, which takes none above the highest.", "The zone's boundary is listed only where a wave doubles the cell. The softest mode there has 49% of its kinetic energy on Ba, 21% on Rh, 17% on O and 12% on Mo, and moves the atoms mostly perpendicular to c."]}, "run_times": {"this_property": ["r²SCAN single point (30 atoms, 144 k-points): 38 s on 4 vCPUs (AMD EPYC).", "r²SCAN single point, 49 runs: from 39 s (30 atoms, 144 k-points) to 3.1 min (60 atoms, 72 k-points) on 16 vCPUs, summing to 94 min.", "r²SCAN DFPT permittivity and Born charges with their ground state (30 atoms, 108 k-points, further k-points of its own for the field's response): 27 s on 16 vCPUs (AMD EPYC).", "phonopy, phonon spectrum and thermal properties from given force constants (30 atoms): 8 s on 4 vCPUs (AMD EPYC).", "phonopy, phonon density of states from given force constants (30 atoms): 4 s on 4 vCPUs (AMD EPYC).", "phonopy, phonon dispersion from given force constants (30 atoms): 3 s on 4 vCPUs (AMD EPYC).", "Together these used 25 vCPU-hours."]}}